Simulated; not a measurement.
{"formula": "MgNi3Sn2", "space_group": "P6/mmm", "property": "orbital make-up of the electronic states", "method": {"name": "r²SCAN, with Löwdin's projections of the states", "program": "our DFT code", "known_error": "In our tests on 61 crystals, our DFT code and VASP agreed within 0.05 eV on a centre and 1 point on a share nine times in ten, but another choice of orbitals often changes a share by 10 to 60% of itself, and typically moves a centre by 0.1 eV, or by 0.3 for an early metal's d and 0.7 for a metal's p."}, "notes": ["Our DFT code projects the states on free atoms' orbitals, made orthogonal by Löwdin's method, and our own script averages over energy, so counts and shares are approximate.", "A shell's centre is the mean energy of the middle 80% of its filled states, over all its element's atoms, and its marks are the means around their 10% and 90% points. Its count includes its share of the bonds, so a formally empty shell has one too.", "Energies are from the Fermi level, and states are counted down to −12 eV, or −17 for Sn 5s and Sn 5p. A shell may have gaps between its marks, so its centre is a mean and needn't be a level. Weight in a distant band can pull a mark far out, and the centre too.", "Densities of states are of both spins, and are converged to about 5%, except beside narrow peaks and in dips. Those at the Fermi level are averaged over about 0.1 eV, so beside a steep edge they take in its tail.", "The rest of the states lies in shells that aren't named, such as most elements' outer s, or in no orbital, as between the atoms. Most metals' empty p shells aren't projected on, so their neighbours' counts and shares take in part of that weight.", "These states are calculated without spin–orbit coupling, which would split Sn 5p."], "structure": {"cell": {"a": 5.364, "c": 4.026}, "sites": [["Mg", "1a", 0, 0, 0], ["Ni", "3g", 0.5, 0, 0.5], ["Sn", "2c", "1/3", "2/3", 0]], "relaxed_in": "r²SCAN", "starting_structure": "a guess, made by putting other elements into a known structure and scaling its cell"}, "values": {"filled_shells": {"Ni 3d": {"electrons_per_atom": 9.0, "centre_eV": -1.76, "lower_mark_eV": -3.2, "upper_mark_eV": -0.8}, "Sn 5s": {"electrons_per_atom": 1.5, "centre_eV": -8.44, "lower_mark_eV": -10.8, "upper_mark_eV": -3.4}, "Sn 5p": {"electrons_per_atom": 3.2, "centre_eV": -4.09, "lower_mark_eV": -7.5, "upper_mark_eV": -1.2}}, "states_at_the_fermi_level_per_eV_per_atom": 0.65, "mean_states_per_eV_per_atom_in_ranges_from_the_fermi_level": {"−1.5 to 0 eV": 1.39, "−0.3 to 0 eV": 0.74, "0 to 0.3 eV": 0.42, "0 to 1.5 eV": 0.35}, "shares_at_the_fermi_level_percent": {"Ni 3d": 62, "Sn 5p": 19, "Sn 5s": 3, "the rest": 16}, "states_at_the_fermi_level_per_eV_per_atom_of_its_element": {"Ni 3d": 0.8, "Sn 5s": 0.058, "Sn 5p": 0.37}}, "ground_state": {"method": "r²SCAN", "program": "our DFT code", "energy_above_hull_meV_per_atom": 234, "magnetic_order": "none"}, "notes_on_the_results": {"notes": ["Within 1.5 eV of the Fermi level the density of states, per eV and atom and averaged over about 0.1 eV, is highest (2.91) at −1.30 eV. It stays above half of that from −1.73 to −0.78 eV, which reaches beyond those 1.5 eV. Within 1.5 eV of the Fermi level it is lowest (0.27) at +0.45 eV."]}, "run_times": {"this_property": ["Our DFT code, r²SCAN single point with density of states (6 atoms, 576 k-points, 3,136-point k-mesh for the density of states): 33 s on 4 vCPUs (AMD EPYC)."]}}